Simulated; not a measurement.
{"material": "P4/nmm BiOCl(001) on Fd-3m MgRh₂O₄(100)", "family": "junctions of semiconductors and insulators", "design": {"substrate": "MgRh2O4", "film": "BiOCl", "fit": 1}, "method": "One abrupt interface between two stoichiometric slabs in vacuum, at 0 K, with the film strained to the substrate. Indices are on the axes of each space group's standard setting. Each crystal was relaxed beforehand in r²SCAN+rVV10 in VASP. The learned potential PET-MAD ranked its faces and endings, and with D3 chose the arrangement, and but for magnetic metals and some other magnets set the film's thinning and inner displacements and each slab's far face, which DFT holds as they are. r²SCAN+rVV10 in our DFT code (PAW, 480 eV, dipole correction) relaxed up to 6 Å on each side of the interface, and the same atoms of each slab alone, for up to three pairs of endings. The values are those of the pair with the highest work of separation less the cost of its two cuts, which is the potential's less what the bare slabs gain in DFT. A further search with PET-MAD and D3 then tried MgRh₂O₄(100) ending in a chessboard of its tetrahedral cations, which needs a doubled cell. Its best pair of endings was relaxed in the same way, with its next if that was within 0.5 J/m², unless the potential put them over 1.5 J/m² behind the first search's best. They're ranked against single points of the first search's leading pair on that build, whose relaxed bare film they use where they share it. In that ranking the cuts' costs are from the bare slabs' DFT energies, with the potential's allowance for one face of a slab having relaxed more than the other. Any lead of under 0.4 J/m² then counts as a tie. Band edges are those of the unstrained bulk crystals in HSE06, plus any spin–orbit shift, lined up by the atoms' potentials in each slab's middle, and followed to the interface along any field there. The spin–orbit shifts of BiOCl are HSE06's own, on that build. They're how far the whole zone's edges move, against the mean potential, when the coupling is turned on. The spin–orbit shifts of MgRh₂O₄ are from r²SCAN in VASP.", "check_against_measurements": {"summary": "The valence offsets were compared with published measurements on 103 pairs, whatever face was measured, and the conduction offsets on 40, many of them derived from measured gaps. They were 0.91 and 0.93 eV off (root mean square). Half of the valence offsets were within 0.38 eV, but 19 missed by over 1 eV, and the worst by 3.9 eV. Sorted afterwards, those with a face that is said to be made neutral by a partly filled plane, or with a warning of a field, did no better than predicting no change, and those with a gap of over 6 eV were about 1.2 eV off. The work and the dipole are unchecked. About a fifth of the library was added after this comparison: most of its magnets, ordered alloys and semimetals, every crystal of over 24 atoms, and those with Pr, Nd or a noble gas.", "properties": {"valence offset": {"bar": "missed, with a mean error in a change of 0.92 eV, against a bar of 0.35 and 1.76 for predicting no change", "least_change_taken_as_resolved": "0.95 eV"}, "conduction offset": {"bar": "missed, with a mean error in a change of 0.70 eV, against a bar of 0.35 and 1.42 for predicting no change", "least_change_taken_as_resolved": "0.95 eV"}}}, "known_limit": "Our DFT code often warns that a k-mesh, which is shifted off Γ, lacks the crystal's symmetry. For 107 bulk crystals with that warning, the HSE06 gaps were within 0.1 eV of VASP's. Its effect on the slabs is untested.", "warnings": ["Nothing tests how far the two crystals would react in time, or whether this interface could be grown. Other faces, endings or oxygen contents can give very different values."], "caution": "Some of these results are doubtful; see the notes after them.", "substrate": {"formula": "MgRh2O4", "space_group": "Fd-3m", "lattice_lengths_A": [8.526, 8.526, 8.526], "face": "(100)", "cells_in_the_ending": 2, "outer_planes_before_relaxing": "Mg, Rh₄O₈ at 1.1 Å, Mg₂ at 2.1 Å", "on_the_relaxed_bare_face": "each element's outermost atom lies at a depth of 0.0 Å for O, 0.1 Å for Rh and 0.2 Å for Mg", "hse06_gap_eV": 3.12, "r2scan_rvv10_gap_without_spin_orbit_coupling_eV": 1.57, "spin_orbit_coupling_included": true, "bare_ionisation_energy_eV": 5.53, "bare_electron_affinity_eV": 2.41}, "film": {"formula": "BiOCl", "space_group": "P4/nmm", "lattice_lengths_A": [3.893, 3.893, 7.352], "face": "(001)", "cells_in_the_ending": 1, "outer_planes_before_relaxing": "Cl, Bi at 1.3 Å, O₂ at 2.6 Å", "on_the_relaxed_bare_face": "each element's outermost atom lies at a depth of 0.0 Å for Cl, 1.4 Å for Bi and 2.7 Å for O", "note": "The lattice lengths are the unstrained crystal's, and the bare levels the strained film's.", "hse06_gap_eV": 3.24, "r2scan_rvv10_gap_without_spin_orbit_coupling_eV": 3.0, "spin_orbit_coupling_included": true, "bare_ionisation_energy_eV": 8.2, "bare_electron_affinity_eV": 4.96}, "fit": "5 cells of BiOCl(001) on 2 of MgRh₂O₄(100), with [2-10] along [001], in 72.7 Å² and 244 atoms; the film is strained by −2.1% and −2.1% in the plane and +3.1% along its normal", "values": {"valence_offset_eV": -2.54, "conduction_offset_eV": -2.42, "work_of_separation_J_per_m2": 0.4, "shortest_distance_across_A": 2.39, "interface_dipole_eV": 0.13, "alignment": "staggered (type II), with the lower conduction edge in BiOCl and the higher valence edge in MgRh₂O₄"}, "standard_errors": {"valence_offset_eV": 0.2, "conduction_offset_eV": 0.2, "interface_dipole_eV": 0.2}, "definitions": {"valence_offset_eV": "The film's valence edge less the substrate's.", "conduction_offset_eV": "The film's conduction edge less the substrate's.", "work_of_separation_J_per_m2": "The energy to part the interface into two relaxed slabs, with the film still strained.", "shortest_distance_across_A": "The shortest distance between an atom of the substrate and one of the film.", "interface_dipole_eV": "How far joining raises the film's levels against the substrate's, from where a common vacuum level puts them.", "standard_errors": "Rough allowances for tied endings, a field in a slab, charge in r²SCAN's bands or a semimetal's gap on the k-mesh. They aren't statistical, and leave out the method's own error."}, "search": ["the learned potential PET-MAD, with D3's dispersion, relaxed 30 placings of 2 pairs of endings in its first search and 32 more in its further one, and has a work of separation of 0.50 J/m² for the reported placing", "MgRh₂O₄(100) is made neutral by a partly filled outer plane, and ends, before relaxing and in 2 cells of its face, in Mg, Rh₄O₈ at 1.1 Å, Mg₂ at 2.1 Å", "BiOCl ends, before relaxing and in one cell of its face, in Cl, Bi at 1.3 Å, O₂ at 2.6 Å"], "other_endings": ["in the same functional, on the earlier build, with MgRh₂O₄ ending in RhO₂, Mg at 1.1 Å, Rh₂O₄ at 2.2 Å (the cut goes through a plane of Rh₂O₄, and leaves it partly filled, with RhO₂) (in 1 cell of its face), which ranks 0.51 J/m² behind: valence offset −1.60 eV, conduction offset −1.48 eV, dipole +0.53 eV and work of separation 0.73 J/m², with a bare ionisation energy of 6.08 eV for MgRh₂O₄ and Bi–O nearest across (its joined cell's furthest atom, of O, moved 2.78 Å; less sure, for a field in a slab, next to no gap in the joined cell, states deep in a bare slab's gap, a rearranged joined cell and a rearranged bare slab)", "in the same functional, on the earlier build, with MgRh₂O₄ ending in RhO₂, Mg at 1.1 Å, Rh₂O₄ at 2.2 Å (the cut goes through a plane of Rh₂O₄, and leaves it partly filled, with RhO₂) (in 1 cell of its face), in a second arrangement of those planes, which ranks 0.67 J/m² behind: valence offset −1.55 eV, conduction offset −1.42 eV, dipole +0.04 eV and work of separation 0.55 J/m², with a bare ionisation energy of 6.63 eV for MgRh₂O₄ and Cl–Rh nearest across (its joined cell's furthest atom, of O, moved 0.94 Å; less sure, for states deep in a bare slab's gap)"], "bonding": "shortest distance across 2.39 Å (Cl–Rh, the film's atom first); contacts within 1.17 times their covalent radii and 0.7 Å of both atoms' shortest: Cl–Rh 4.1 per nm² at 2.39–2.58 Å, Cl–Mg 1.4 per nm² at 2.52 Å", "structure": {"cell_A": [[6.029, 6.029, 0.0], [-6.029, 6.029, 0.0], [0.0, 0.0, 57.6]], "symbols": "Mg O O O O Rh Rh Rh Rh O O O O Mg Mg O O O O Rh Rh Rh Rh O O O O Mg Mg O O O O Rh Rh Rh Rh O O O O Mg Mg O O O O Rh Rh Rh Rh O O O O Mg Mg O O O O Rh Rh Rh Rh O O O O Mg Mg O O O O Rh Rh Rh Rh O O O O Mg Mg O O O O Rh Rh Rh Rh O O O O Mg Mg O O O O Rh Rh Rh Rh O O O O Mg Mg O O O O Rh Rh Rh Rh O O O O Mg Mg O O O O Rh Rh Rh Rh O O O O Mg Mg O O O O Rh Rh Rh Rh O O O O Mg Cl Bi O O Bi Cl Cl Bi O O Bi Cl Cl Bi O O Bi Cl Cl Bi O O Bi Cl Cl Bi O O Bi Cl Cl Bi O O Bi Cl Cl Bi O O Bi Cl Cl Bi O O Bi Cl Cl Bi O O Bi Cl Cl Bi O O Bi Cl Cl Bi O O Bi Cl Cl Bi O O Bi Cl Cl Bi O O Bi Cl Cl Bi O O Bi Cl Cl Bi O O Bi Cl", "substrate_atoms": 154, "positions_from_the_learned_potential_A": [[-1.47, 3.02, 6.86], [-0.0, 7.33, 6.65], [-0.0, 10.76, 6.65], [-0.0, 1.51, 6.63], [-0.0, 4.52, 6.63], [4.55, 6.02, 6.69], [1.48, 6.04, 6.69], [-1.48, 6.04, 6.69], [-4.55, 6.02, 6.69], [-2.98, 4.62, 6.77], [3.04, 7.44, 6.77], [2.98, 4.62, 6.77], [-3.04, 7.44, 6.77], [-0.0, 9.05, 7.58], [1.46, 3.02, 6.86], [1.63, 5.99, 8.65], [-1.63, 5.99, 8.65], [-4.4, 6.07, 8.65], [4.4, 6.07, 8.65], [2.97, 7.53, 8.81], [3.06, 4.53, 8.81], [-2.97, 7.53, 8.81], [-3.06, 4.53, 8.81], [-1.59, 9.05, 8.89], [1.59, 9.05, 8.89], [-1.73, 3.02, 8.87], [1.73, 3.02, 8.87], [0.0, 5.99, 9.8], [0.0, 0.03, 9.8], [-3.03, 4.4, 10.87], [-2.99, 7.66, 10.88], [3.03, 4.39, 10.88], [3.0, 7.66, 10.87], [1.52, 3.01, 10.92], [-1.52, 3.01, 10.92], [1.49, 9.04, 10.92], [-1.49, 9.04, 10.92], [0.0, 7.63, 10.99], [0.0, 4.4, 11.0], [0.0, 1.62, 11.0], [0.0, 10.46, 10.99], [-3.01, 6.03, 11.98], [3.01, 6.03, 11.98], [-1.39, 3.01, 12.97], [1.39, 9.04, 12.97], [-1.39, 9.04, 12.97], [1.39, 3.01, 12.97], [0.0, 4.52, 13.05], [0.0, 1.51, 13.05], [-0.0, 10.55, 13.05], [0.0, 7.54, 13.05], [-4.64, 6.03, 13.13], [-1.39, 6.03, 13.13], [1.39, 6.03, 13.13], [4.64, 6.03, 13.13], [-3.01, 3.01, 14.11], [3.01, 3.01, 14.11], [0.0, 7.42, 15.1], [0.0, 10.67, 15.1], [0.0, 1.39, 15.1], [0.0, 4.64, 15.1], [4.52, 6.03, 15.18], [1.51, 6.03, 15.18], [-1.51, 6.03, 15.18], [-4.52, 6.03, 15.18], [-3.01, 4.64, 15.26], [3.01, 7.42, 15.26], [3.01, 4.64, 15.26], [-3.01, 7.42, 15.26], [0.0, 9.04, 16.25], [0.0, 3.01, 16.25], [1.62, 6.03, 17.23], [-1.62, 6.03, 17.23], [-4.41, 6.03, 17.23], [4.41, 6.03, 17.23], [3.01, 7.54, 17.31], [3.01, 4.52, 17.31], [-3.01, 7.54, 17.31], [-3.01, 4.52, 17.31], [-1.62, 9.04, 17.39], [1.62, 9.04, 17.39], [-1.62, 3.01, 17.39], [1.62, 3.01, 17.39], [0.0, 6.03, 18.38], [0.0, 0.0, 18.38], [-3.01, 4.41, 19.36], [-3.01, 7.65, 19.36], [3.01, 4.41, 19.36], [3.01, 7.65, 19.36], [1.51, 3.01, 19.44], [-1.51, 3.01, 19.44], [1.51, 9.04, 19.44], [-1.51, 9.04, 19.44], [-0.0, 7.65, 19.52], [-0.0, 4.41, 19.52], [-0.0, 1.62, 19.52], [-0.0, 10.44, 19.52], [-3.01, 6.03, 20.51], [3.01, 6.03, 20.51], [-1.39, 3.01, 21.49], [1.39, 9.04, 21.49], [-1.39, 9.04, 21.49], [1.39, 3.01, 21.49], [0.0, 4.52, 21.58], [0.0, 1.51, 21.58], [-0.0, 10.55, 21.58], [0.0, 7.54, 21.58], [-4.64, 6.03, 21.66], [-1.39, 6.03, 21.66], [1.39, 6.03, 21.66], [4.64, 6.03, 21.66], [-3.01, 3.01, 22.64], [3.01, 3.01, 22.64], [0.01, 7.42, 23.64], [0.01, 10.66, 23.62], [0.0, 1.41, 23.63], [-0.0, 4.63, 23.64], [4.54, 6.03, 23.69], [1.53, 6.01, 23.67], [-1.51, 6.03, 23.73], [-4.53, 6.04, 23.71], [-3.03, 4.65, 23.76], [3.03, 7.39, 23.69], [3.04, 4.64, 23.74], [-3.01, 7.42, 23.8], [-0.04, 9.06, 24.81], [0.02, 3.0, 24.84], [1.74, 6.02, 25.67], [-1.68, 6.02, 25.86], [-4.44, 6.03, 25.76], [4.44, 6.04, 25.73], [3.04, 7.53, 25.77], [3.07, 4.52, 25.84], [-3.06, 7.56, 25.87], [-3.09, 4.5, 25.81], [-1.62, 9.02, 25.99], [1.58, 9.0, 25.95], [-1.68, 3.04, 25.89], [1.65, 3.05, 25.97], [0.22, 6.07, 26.75], [-0.02, 12.03, 27.04], [-3.1, 4.33, 27.83], [-3.1, 7.71, 27.93], [3.05, 4.41, 27.84], [3.06, 7.63, 27.75], [1.43, 3.17, 27.95], [-1.51, 2.99, 27.84], [1.48, 8.88, 27.96], [-1.51, 9.06, 28.0], [-0.15, 7.51, 27.98], [-0.15, 4.49, 27.77], [-0.0, 1.77, 27.79], [0.03, 10.3, 27.96], [-2.05, 6.02, 28.15], [-0.21, 6.7, 50.97], [2.2, 7.9, 49.56], [0.39, 8.51, 48.28], [1.6, 6.1, 48.28], [-0.21, 6.7, 47.0], [2.2, 7.9, 45.62], [-0.21, 6.69, 43.36], [2.2, 7.9, 41.99], [0.39, 8.5, 40.7], [1.6, 6.09, 40.7], [-0.21, 6.69, 39.41], [2.2, 7.9, 38.04], [-0.21, 6.69, 35.78], [2.2, 7.92, 34.47], [0.38, 8.52, 33.16], [1.6, 6.1, 33.16], [-0.2, 6.72, 31.94], [2.04, 8.17, 30.33], [3.41, 5.49, 50.97], [-0.22, 0.67, 49.56], [4.01, 7.3, 48.28], [-0.82, 10.92, 48.28], [3.4, 5.49, 47.0], [-0.21, 0.66, 45.62], [3.41, 5.49, 43.36], [-0.21, 0.66, 41.99], [4.01, 7.3, 40.7], [-0.81, 10.91, 40.7], [3.41, 5.49, 39.41], [-0.21, 0.66, 38.04], [3.41, 5.49, 35.78], [-0.22, 0.66, 34.51], [3.99, 7.3, 33.16], [-0.86, 10.91, 33.17], [3.42, 5.49, 31.91], [-0.26, 0.63, 30.56], [-1.42, 3.08, 50.97], [0.99, 4.28, 49.56], [-0.82, 4.89, 48.28], [0.39, 2.48, 48.28], [-1.42, 3.08, 47.0], [1.0, 4.28, 45.62], [-1.42, 3.08, 43.36], [0.99, 4.28, 41.99], [-0.81, 4.88, 40.7], [0.39, 2.47, 40.7], [-1.42, 3.08, 39.41], [1.0, 4.28, 38.04], [-1.42, 3.08, 35.78], [0.99, 4.3, 34.48], [-0.79, 4.88, 33.14], [0.38, 2.47, 33.18], [-1.4, 3.05, 31.93], [1.09, 3.99, 30.33], [-3.83, 7.91, 50.97], [-1.42, 9.11, 49.56], [2.8, 3.68, 48.28], [-2.02, 7.3, 48.28], [-3.83, 7.91, 47.0], [-1.42, 9.1, 45.62], [-3.83, 7.9, 43.36], [-1.42, 9.11, 41.99], [2.8, 3.68, 40.7], [-2.02, 7.3, 40.7], [-3.83, 7.9, 39.41], [-1.42, 9.1, 38.04], [-3.83, 7.9, 35.78], [-1.44, 9.1, 34.49], [2.79, 3.68, 33.15], [-1.99, 7.29, 33.17], [-3.86, 7.89, 31.93], [-1.46, 9.11, 30.42], [0.99, 10.32, 50.97], [-2.63, 5.49, 49.56], [-4.43, 6.09, 48.28], [-3.23, 3.68, 48.28], [0.99, 10.32, 47.0], [-2.62, 5.49, 45.62], [0.99, 10.31, 43.36], [-2.62, 5.49, 41.99], [-4.43, 6.09, 40.7], [-3.23, 3.68, 40.7], [1.0, 10.31, 39.41], [-2.62, 5.49, 38.04], [0.99, 10.31, 35.78], [-2.62, 5.48, 34.48], [-4.44, 6.08, 33.22], [-3.22, 3.69, 33.15], [0.97, 10.35, 31.92], [-2.53, 5.54, 30.52]], "relaxed_positions_A": [[-1.47, 3.02, 6.86], [-0.0, 7.33, 6.65], [-0.0, 10.76, 6.65], [-0.0, 1.51, 6.63], [-0.0, 4.52, 6.63], [4.55, 6.02, 6.69], [1.48, 6.04, 6.69], [-1.48, 6.04, 6.69], [-4.55, 6.02, 6.69], [-2.98, 4.62, 6.77], [3.04, 7.44, 6.77], [2.98, 4.62, 6.77], [-3.04, 7.44, 6.77], [-0.0, 9.05, 7.58], [1.46, 3.02, 6.86], [1.63, 5.99, 8.65], [-1.63, 5.99, 8.65], [-4.4, 6.07, 8.65], [4.4, 6.07, 8.65], [2.97, 7.53, 8.81], [3.06, 4.53, 8.81], [-2.97, 7.53, 8.81], [-3.06, 4.53, 8.81], [-1.59, 9.05, 8.89], [1.59, 9.05, 8.89], [-1.73, 3.02, 8.87], [1.73, 3.02, 8.87], [0.0, 5.99, 9.8], [0.0, 0.03, 9.8], [-3.03, 4.4, 10.87], [-2.99, 7.66, 10.88], [3.03, 4.39, 10.88], [3.0, 7.66, 10.87], [1.52, 3.01, 10.92], [-1.52, 3.01, 10.92], [1.49, 9.04, 10.92], [-1.49, 9.04, 10.92], [0.0, 7.63, 10.99], [0.0, 4.4, 11.0], [0.0, 1.62, 11.0], [0.0, 10.46, 10.99], [-3.01, 6.03, 11.98], [3.01, 6.03, 11.98], [-1.39, 3.01, 12.97], [1.39, 9.04, 12.97], [-1.39, 9.04, 12.97], [1.39, 3.01, 12.97], [0.0, 4.52, 13.05], [0.0, 1.51, 13.05], [0.0, 10.55, 13.05], [0.0, 7.54, 13.05], [-4.64, 6.03, 13.13], [-1.39, 6.03, 13.13], [1.39, 6.03, 13.13], [4.64, 6.03, 13.13], [-3.01, 3.01, 14.11], [3.01, 3.01, 14.11], [0.0, 7.42, 15.1], [0.0, 10.67, 15.1], [0.0, 1.39, 15.1], [0.0, 4.64, 15.1], [4.52, 6.03, 15.18], [1.51, 6.03, 15.18], [-1.51, 6.03, 15.18], [-4.52, 6.03, 15.18], [-3.01, 4.64, 15.26], [3.01, 7.42, 15.26], [3.01, 4.64, 15.26], [-3.01, 7.42, 15.26], [0.0, 9.04, 16.25], [0.0, 3.01, 16.25], [1.62, 6.03, 17.23], [-1.62, 6.03, 17.23], [-4.41, 6.03, 17.23], [4.41, 6.03, 17.23], [3.01, 7.54, 17.31], [3.01, 4.52, 17.31], [-3.01, 7.54, 17.31], [-3.01, 4.52, 17.31], [-1.62, 9.04, 17.39], [1.62, 9.04, 17.39], [-1.62, 3.01, 17.39], [1.62, 3.01, 17.39], [0.0, 6.03, 18.38], [0.0, 0.0, 18.38], [-3.01, 4.41, 19.36], [-3.01, 7.65, 19.36], [3.01, 4.41, 19.36], [3.01, 7.65, 19.36], [1.51, 3.01, 19.44], [-1.51, 3.01, 19.44], [1.51, 9.04, 19.44], [-1.51, 9.04, 19.44], [0.0, 7.65, 19.52], [0.0, 4.41, 19.52], [0.0, 1.62, 19.52], [0.0, 10.44, 19.52], [-3.01, 6.03, 20.51], [3.01, 6.03, 20.51], [-1.39, 3.01, 21.49], [1.39, 9.04, 21.49], [-1.39, 9.04, 21.49], [1.39, 3.01, 21.49], [0.0, 4.52, 21.58], [0.0, 1.51, 21.58], [0.0, 10.55, 21.58], [0.0, 7.54, 21.58], [-4.64, 6.03, 21.66], [-1.39, 6.03, 21.66], [1.39, 6.03, 21.66], [4.64, 6.03, 21.66], [-3.01, 3.01, 22.64], [3.01, 3.01, 22.64], [0.01, 7.42, 23.64], [0.02, 10.66, 23.62], [0.01, 1.41, 23.63], [0.01, 4.63, 23.63], [4.54, 6.03, 23.7], [1.54, 6.02, 23.68], [-1.5, 6.03, 23.72], [-4.52, 6.04, 23.71], [-3.02, 4.66, 23.77], [3.03, 7.4, 23.72], [3.05, 4.63, 23.76], [-3.0, 7.42, 23.81], [-0.03, 9.06, 24.8], [0.01, 3.0, 24.83], [1.75, 6.01, 25.67], [-1.65, 6.02, 25.87], [-4.43, 6.03, 25.75], [4.44, 6.03, 25.73], [3.05, 7.53, 25.81], [3.08, 4.52, 25.86], [-3.05, 7.54, 25.88], [-3.08, 4.5, 25.82], [-1.61, 9.0, 26.02], [1.58, 9.01, 25.96], [-1.68, 3.05, 25.91], [1.66, 3.03, 25.98], [0.25, 6.08, 26.79], [-0.02, 12.01, 27.02], [-3.09, 4.34, 27.84], [-3.09, 7.68, 27.93], [3.05, 4.42, 27.87], [3.07, 7.61, 27.79], [1.44, 3.15, 27.96], [-1.5, 2.98, 27.87], [1.49, 8.89, 27.98], [-1.52, 9.05, 28.03], [-0.13, 7.51, 28.04], [-0.13, 4.47, 27.78], [0.01, 1.76, 27.8], [0.03, 10.31, 28.01], [-2.04, 6.0, 28.08], [-0.24, 6.71, 50.95], [2.17, 7.92, 49.54], [0.36, 8.52, 48.26], [1.57, 6.11, 48.26], [-0.24, 6.71, 46.98], [2.17, 7.91, 45.6], [-0.24, 6.71, 43.34], [2.17, 7.91, 41.97], [0.36, 8.52, 40.68], [1.57, 6.11, 40.68], [-0.24, 6.71, 39.39], [2.17, 7.91, 38.02], [-0.24, 6.71, 35.76], [2.18, 7.93, 34.38], [0.36, 8.53, 33.09], [1.58, 6.11, 33.09], [-0.22, 6.74, 31.83], [2.03, 8.12, 30.37], [3.38, 5.51, 50.95], [-0.24, 0.68, 49.54], [3.98, 7.31, 48.26], [-0.84, 10.93, 48.26], [3.38, 5.51, 46.98], [-0.24, 0.68, 45.6], [3.38, 5.5, 43.34], [-0.24, 0.68, 41.97], [3.98, 7.31, 40.68], [-0.84, 10.93, 40.68], [3.38, 5.5, 39.39], [-0.24, 0.68, 38.02], [3.38, 5.5, 35.76], [-0.24, 0.67, 34.4], [3.97, 7.31, 33.09], [-0.88, 10.92, 33.1], [3.4, 5.49, 31.8], [-0.26, 0.64, 30.53], [-1.44, 3.1, 50.95], [0.96, 4.3, 49.54], [-0.84, 4.9, 48.26], [0.36, 2.49, 48.26], [-1.45, 3.1, 46.98], [0.97, 4.3, 45.6], [-1.44, 3.09, 43.34], [0.97, 4.3, 41.97], [-0.84, 4.9, 40.68], [0.37, 2.49, 40.68], [-1.44, 3.09, 39.39], [0.97, 4.3, 38.02], [-1.44, 3.09, 35.76], [0.97, 4.31, 34.39], [-0.82, 4.89, 33.09], [0.36, 2.48, 33.12], [-1.43, 3.07, 31.84], [1.07, 4.05, 30.35], [-3.86, 7.92, 50.95], [-1.45, 9.12, 49.54], [2.77, 3.7, 48.26], [-2.05, 7.32, 48.26], [-3.86, 7.92, 46.98], [-1.44, 9.12, 45.6], [-3.86, 7.91, 43.34], [-1.44, 9.12, 41.97], [2.78, 3.69, 40.68], [-2.05, 7.31, 40.68], [-3.86, 7.91, 39.39], [-1.44, 9.12, 38.02], [-3.86, 7.91, 35.76], [-1.46, 9.11, 34.39], [2.77, 3.69, 33.09], [-2.02, 7.31, 33.11], [-3.88, 7.91, 31.83], [-1.48, 9.12, 30.42], [0.97, 10.33, 50.95], [-2.65, 5.5, 49.54], [-4.46, 6.11, 48.26], [-3.25, 3.7, 48.26], [0.96, 10.33, 46.98], [-2.65, 5.5, 45.6], [0.97, 10.33, 43.34], [-2.65, 5.5, 41.97], [-4.46, 6.11, 40.68], [-3.25, 3.69, 40.68], [0.97, 10.33, 39.39], [-2.65, 5.5, 38.02], [0.97, 10.33, 35.76], [-2.64, 5.5, 34.38], [-4.46, 6.1, 33.15], [-3.24, 3.7, 33.1], [0.95, 10.35, 31.81], [-2.59, 5.55, 30.5]], "largest_force_eV_per_A": 0.041}, "notes_on_the_results": {"warnings": ["MgRh₂O₄'s bare levels, and so the dipole, are those of its partly filled plane, and may be far from a real surface's. So may the line-up, where the crystals hardly bond.", "In r²SCAN's narrower gaps the two crystals' bands overlap, so charge that passes between them may make the offsets too small.", "The joined cell has rearranged, moving an atom of Mg in MgRh₂O₄ by 1.4 Å, and another search could end elsewhere.", "Alone, the slab of MgRh₂O₄ has rearranged, moving an atom of Mg by 2.0 Å. Its bare levels are that slab's, and the work is measured against it.", "The comparison with measurements was made on an earlier build than this pair's runs, and wasn't repeated on theirs.", "The comparison with measurements had no search of the whole zone, and took every spin–orbit shift from r²SCAN, so it doesn't test how the edges of BiOCl are found here."]}, "run_times": ["structure search with the learned potential PET-MAD and D3 (244 atoms): 803 s on 16 vCPUs (AMD EPYC).", "r²SCAN+rVV10 potentials and edges of a bulk crystal in our DFT code, 2 runs (6 to 14 atoms): 4 to 6 s each on 16 vCPUs (AMD EPYC).", "HSE06 band edges of a bulk crystal in our DFT code, 2 runs (6 to 14 atoms): 6 to 12 s each on 16 vCPUs (AMD EPYC).", "r²SCAN+rVV10 relaxation of a slab in our DFT code, 5 runs (90 to 244 atoms): 37 to 2,387 s each on 16 vCPUs (AMD EPYC, Intel Xeon).", "r²SCAN+rVV10 single point of a slab in our DFT code, 2 runs (244 atoms): 418 to 579 s each on 60 vCPUs (AMD EPYC, Intel Xeon).", "r²SCAN+rVV10 single point of a slab in our DFT code, 3 runs (90 to 154 atoms): 93 to 639 s each on 16 vCPUs (AMD EPYC).", "structure search with the learned potential PET-MAD and D3 (244 atoms): 868 s on 16 vCPUs (AMD EPYC).", "r²SCAN+rVV10 single point of a slab in our DFT code, 2 runs (244 atoms): 528 to 627 s each on 32 vCPUs (Intel Xeon).", "r²SCAN+rVV10 single point of a slab in our DFT code, 3 runs (90 to 154 atoms): 60 to 290 s each on 16 vCPUs (AMD EPYC, Intel Xeon).", "potentials and band edges of a bulk crystal in our DFT code, in r²SCAN+rVV10, 2 runs (6 to 14 atoms): 8 to 14 s each on 16 vCPUs (Intel Xeon).", "r²SCAN+rVV10 relaxation of a slab in our DFT code (244 atoms): 673 s on 32 vCPUs (Intel Xeon).", "r²SCAN+rVV10 relaxation of a slab in our DFT code (154 atoms): 108 s on 16 vCPUs (AMD EPYC).", "energies of bare slabs, with their faces cut and relaxed, in the learned potential PET-MAD with D3 (154 atoms): 172 s on 4 vCPUs (AMD EPYC).", "HSE06 band edges of MgRh₂O₄, at listed points and over the zone, in our DFT code (14 atoms): 19 s on 16 vCPUs (AMD EPYC).", "HSE06 band edges of BiOCl, at listed points and over the zone, in our DFT code (6 atoms): 12 s on 16 vCPUs (AMD EPYC).", "HSE06 band edges of BiOCl over the zone, without and with spin–orbit coupling, each started from r²SCAN, in our DFT code (6 atoms): 32 s on 16 vCPUs (Intel Xeon)."]}